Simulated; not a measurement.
{"series": "Diffusion of Re along grain boundaries of W (bcc)", "what_changes": "the boundary", "about": "These values are gathered from the members' own records, and the series may have further members that aren't given here. A pair of members is compared in the methods that have both. The methods disagree on it if two put it in opposite orders, each by more than any stated margin, and it's otherwise too close to tell if one is within that margin. Signs are counted likewise. A percentage is null where the mean size is within the margin. Agreement between methods doesn't show that they're right.", "quantities": [{"quantity": "activation energy in the easiest direction, in eV", "methods_and_checks": ["r²SCAN forms and saddles in the DFT code, from a learned potential's search, with the other methods as single points on those structures, scaled to their own lattices. They're at 0 K, with one defect in a small periodic cell. Each activation energy counts from the lowest state in its own cell, so a boundary that binds the mover can have a higher one than the crystal and still carry more. H, B, C, N and O were made to travel only as interstitials. This sort missed its lab check, of activation energies in metals. Differences between guests in one metal were off by 0.41 eV, or 148% of their measured size. Differences between metals' self-diffusion were off by 0.50 eV, or 54% of their measured size. Most guests' measurements are of the triple product, which includes segregation, and were compared with the route's top over the guest in the perfect crystal. The median of three of our higher-energy boundaries stood for a polycrystal. Each was taken in its easiest direction, though a real polycrystal needs the harder ones too."], "members": [{"member": "Σ3 (112)[1-10] symmetric tilt boundary", "r²SCAN": 4.73, "PBEsol": 4.56, "RPBE": 4.27}, {"member": "Σ5 (310)[001] symmetric tilt boundary", "r²SCAN": 3.79, "PBEsol": 3.5, "RPBE": 3.41}, {"member": "Σ3 (111)[1-10] symmetric tilt boundary", "r²SCAN": 2.71, "PBEsol": 2.72, "RPBE": 2.56}, {"member": "Σ9 (114)[1-10] symmetric tilt boundary", "r²SCAN": 3.1, "PBEsol": 2.99, "RPBE": 2.91}, {"member": "Σ5 (210)[001] symmetric tilt boundary", "note": "For Re as an interstitial, or on a site beside an interstitial W atom, at the boundary: in its lowest form the two sides have sheared by 0.4 Å, which one defect couldn't do to a wide boundary, so its energy depends on the cell's coverage.", "r²SCAN": 2.92, "PBEsol": 2.93, "RPBE": 2.73}], "agreement": {"margin": 0.05, "all methods": {"on_each_member's_sign": {"agree": 5, "disagree": 0}, "on_each_pair's_order": {"agree": 10, "disagree": 0}}, "PBEsol against r²SCAN": {"on_each_member's_sign": {"agree": 5, "disagree": 0}, "on_each_pair's_order": {"agree": 10, "disagree": 0}, "mean_difference": -0.11, "mean_absolute_difference_as_percent_of_the_mean_size": 3.4, "mean_absolute_difference_in_changes_between_members_as_percent_of_their_mean_size": 15.9}, "RPBE against r²SCAN": {"on_each_member's_sign": {"agree": 5, "disagree": 0}, "on_each_pair's_order": {"agree": 10, "disagree": 0}, "mean_difference": -0.274, "mean_absolute_difference_as_percent_of_the_mean_size": 7.9, "mean_absolute_difference_in_changes_between_members_as_percent_of_their_mean_size": 16.5}}}, {"quantity": "segregation energy of the lowest state, in eV (negative where it's bound)", "methods_and_checks": ["r²SCAN forms and saddles in the DFT code, from a learned potential's search, with the other methods as single points on those structures, scaled to their own lattices. They're at 0 K, with one defect in a small periodic cell. Each activation energy counts from the lowest state in its own cell, so a boundary that binds the mover can have a higher one than the crystal and still carry more. H, B, C, N and O were made to travel only as interstitials. This sort missed its lab check, of activation energies in metals. Differences between guests in one metal were off by 0.41 eV, or 148% of their measured size. Differences between metals' self-diffusion were off by 0.50 eV, or 54% of their measured size. Most guests' measurements are of the triple product, which includes segregation, and were compared with the route's top over the guest in the perfect crystal. The median of three of our higher-energy boundaries stood for a polycrystal. Each was taken in its easiest direction, though a real polycrystal needs the harder ones too."], "members": [{"member": "Σ3 (112)[1-10] symmetric tilt boundary", "r²SCAN": -0.25, "PBEsol": -0.25, "RPBE": -0.25}, {"member": "Σ5 (310)[001] symmetric tilt boundary", "r²SCAN": -0.4, "PBEsol": -0.39, "RPBE": -0.39}, {"member": "Σ3 (111)[1-10] symmetric tilt boundary", "r²SCAN": -0.72, "PBEsol": -0.71, "RPBE": -0.69}, {"member": "Σ9 (114)[1-10] symmetric tilt boundary", "r²SCAN": -0.77, "PBEsol": -0.73, "RPBE": -0.73}, {"member": "Σ5 (210)[001] symmetric tilt boundary", "note": "For Re as an interstitial, or on a site beside an interstitial W atom, at the boundary: in its lowest form the two sides have sheared by 0.4 Å, which one defect couldn't do to a wide boundary, so its energy depends on the cell's coverage.", "r²SCAN": -0.57, "PBEsol": -0.58, "RPBE": -0.56}], "agreement": {"margin": 0.05, "all methods": {"on_each_member's_sign": {"agree": 5, "disagree": 0}, "on_each_pair's_order": {"agree": 9, "disagree": 0, "too_close_to_tell": 1}}, "PBEsol against r²SCAN": {"on_each_member's_sign": {"agree": 5, "disagree": 0}, "on_each_pair's_order": {"agree": 9, "disagree": 0, "too_close_to_tell": 1}, "mean_difference": 0.01, "mean_absolute_difference_as_percent_of_the_mean_size": 2.6, "mean_absolute_difference_in_changes_between_members_as_percent_of_their_mean_size": 8.1}, "RPBE against r²SCAN": {"on_each_member's_sign": {"agree": 5, "disagree": 0}, "on_each_pair's_order": {"agree": 9, "disagree": 0, "too_close_to_tell": 1}, "mean_difference": 0.018, "mean_absolute_difference_as_percent_of_the_mean_size": 3.3, "mean_absolute_difference_in_changes_between_members_as_percent_of_their_mean_size": 7.4}}}, {"quantity": "activation energy in the easiest direction less the perfect crystal's, in eV", "methods_and_checks": ["r²SCAN forms and saddles in the DFT code, from a learned potential's search, with the other methods as single points on those structures, scaled to their own lattices. They're at 0 K, with one defect in a small periodic cell. Each activation energy counts from the lowest state in its own cell, so a boundary that binds the mover can have a higher one than the crystal and still carry more. H, B, C, N and O were made to travel only as interstitials. This sort missed its lab check, of activation energies in metals. Differences between guests in one metal were off by 0.41 eV, or 148% of their measured size. Differences between metals' self-diffusion were off by 0.50 eV, or 54% of their measured size. Most guests' measurements are of the triple product, which includes segregation, and were compared with the route's top over the guest in the perfect crystal. The median of three of our higher-energy boundaries stood for a polycrystal. Each was taken in its easiest direction, though a real polycrystal needs the harder ones too."], "members": [{"member": "Σ3 (112)[1-10] symmetric tilt boundary", "r²SCAN": -0.58, "PBEsol": -0.38, "RPBE": -0.4}, {"member": "Σ5 (310)[001] symmetric tilt boundary", "r²SCAN": -1.52, "PBEsol": -1.44, "RPBE": -1.26}, {"member": "Σ3 (111)[1-10] symmetric tilt boundary", "r²SCAN": -2.6, "PBEsol": -2.22, "RPBE": -2.1}, {"member": "Σ9 (114)[1-10] symmetric tilt boundary", "r²SCAN": -2.21, "PBEsol": -1.94, "RPBE": -1.76}, {"member": "Σ5 (210)[001] symmetric tilt boundary", "note": "For Re as an interstitial, or on a site beside an interstitial W atom, at the boundary: in its lowest form the two sides have sheared by 0.4 Å, which one defect couldn't do to a wide boundary, so its energy depends on the cell's coverage.", "r²SCAN": -2.39, "PBEsol": -2.01, "RPBE": -1.94}], "agreement": {"margin": 0.05, "all methods": {"on_each_member's_sign": {"agree": 5, "disagree": 0}, "on_each_pair's_order": {"agree": 10, "disagree": 0}}, "PBEsol against r²SCAN": {"on_each_member's_sign": {"agree": 5, "disagree": 0}, "on_each_pair's_order": {"agree": 10, "disagree": 0}, "mean_difference": 0.262, "mean_absolute_difference_as_percent_of_the_mean_size": 14.1, "mean_absolute_difference_in_changes_between_members_as_percent_of_their_mean_size": 15.9}, "RPBE against r²SCAN": {"on_each_member's_sign": {"agree": 5, "disagree": 0}, "on_each_pair's_order": {"agree": 10, "disagree": 0}, "mean_difference": 0.368, "mean_absolute_difference_as_percent_of_the_mean_size": 19.8, "mean_absolute_difference_in_changes_between_members_as_percent_of_their_mean_size": 16.9}}}, {"quantity": "activation energy of that mover's dilute flux in the easiest direction less the perfect crystal's, in eV (with the segregation energy counted)", "methods_and_checks": ["r²SCAN forms and saddles in the DFT code, from a learned potential's search, with the other methods as single points on those structures, scaled to their own lattices. They're at 0 K, with one defect in a small periodic cell. Each activation energy counts from the lowest state in its own cell, so a boundary that binds the mover can have a higher one than the crystal and still carry more. H, B, C, N and O were made to travel only as interstitials. This sort missed its lab check, of activation energies in metals. Differences between guests in one metal were off by 0.41 eV, or 148% of their measured size. Differences between metals' self-diffusion were off by 0.50 eV, or 54% of their measured size. Most guests' measurements are of the triple product, which includes segregation, and were compared with the route's top over the guest in the perfect crystal. The median of three of our higher-energy boundaries stood for a polycrystal. Each was taken in its easiest direction, though a real polycrystal needs the harder ones too."], "members": [{"member": "Σ3 (112)[1-10] symmetric tilt boundary", "r²SCAN": -0.83, "PBEsol": -0.63, "RPBE": -0.64}, {"member": "Σ5 (310)[001] symmetric tilt boundary", "r²SCAN": -1.92, "PBEsol": -1.83, "RPBE": -1.65}, {"member": "Σ3 (111)[1-10] symmetric tilt boundary", "r²SCAN": -3.32, "PBEsol": -2.93, "RPBE": -2.8}, {"member": "Σ9 (114)[1-10] symmetric tilt boundary", "r²SCAN": -2.98, "PBEsol": -2.67, "RPBE": -2.48}, {"member": "Σ5 (210)[001] symmetric tilt boundary", "note": "For Re as an interstitial, or on a site beside an interstitial W atom, at the boundary: in its lowest form the two sides have sheared by 0.4 Å, which one defect couldn't do to a wide boundary, so its energy depends on the cell's coverage.", "r²SCAN": -2.96, "PBEsol": -2.58, "RPBE": -2.5}], "agreement": {"margin": 0.05, "all methods": {"on_each_member's_sign": {"agree": 5, "disagree": 0}, "on_each_pair's_order": {"agree": 9, "disagree": 0, "too_close_to_tell": 1}}, "PBEsol against r²SCAN": {"on_each_member's_sign": {"agree": 5, "disagree": 0}, "on_each_pair's_order": {"agree": 9, "disagree": 0, "too_close_to_tell": 1}, "mean_difference": 0.274, "mean_absolute_difference_as_percent_of_the_mean_size": 11.4, "mean_absolute_difference_in_changes_between_members_as_percent_of_their_mean_size": 12.9}, "RPBE against r²SCAN": {"on_each_member's_sign": {"agree": 5, "disagree": 0}, "on_each_pair's_order": {"agree": 9, "disagree": 0, "too_close_to_tell": 1}, "mean_difference": 0.388, "mean_absolute_difference_as_percent_of_the_mean_size": 16.2, "mean_absolute_difference_in_changes_between_members_as_percent_of_their_mean_size": 14.7}}}]}